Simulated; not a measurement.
{"material": "Pnma PdGe(101) on P4₁2₁2 SiO₂(001)", "family": "metals on semiconductors and insulators", "design": {"substrate": "SiO2 P4_12_12", "film": "PdGe", "fit": 1}, "method": "One abrupt interface between two stoichiometric slabs in vacuum, at 0 K, with the film strained to the substrate. Indices are on the axes of each space group's standard setting. Each crystal was relaxed beforehand in r²SCAN+rVV10 in VASP. The learned potential PET-MAD ranked its faces and endings, and with D3 chose the arrangement, and but for magnetic metals and some other magnets set the film's thinning and inner displacements and each slab's far face, which DFT holds as they are. r²SCAN+rVV10 in our DFT code (PAW, 480 eV, dipole correction) relaxed up to 6 Å on each side of the interface, and the same atoms of each slab alone, for up to three pairs of endings. The values are those of the pair with the highest work of separation less the cost of its two cuts, which is the potential's less what the bare slabs gain in DFT. Band edges are those of the unstrained bulk crystals in HSE06, plus any spin–orbit shift from r²SCAN in VASP, lined up by the atoms' potentials in each slab's middle, and followed to the interface along any field there.", "check_against_measurements": {"summary": "The barriers were compared with published measurements on 249 pairs, whatever face was measured and with a pair's two barriers related by its measured gap, and were 0.45 eV off for electrons and 0.53 for holes (root mean square), with the largest misses on wide gaps. Their differences between two substrates under one metal beat predicting none, though for electrons only narrowly without the gaps of over 5 eV, but those between two metals on one substrate didn't: they were 0.44 eV off against 0.38, though 70% of those measured at 0.2 eV or more had the right sign. The works were compared with those of 62 pairs, mostly from liquid drops on ceramics or glass and then raised by 28% (the median by which the solid metals' calculated surface energies exceed their liquids' measured surface tensions), and were 0.76 J/m² too high on average, most of all on nitrides, SiC and diamond, and their differences were worse than predicting none (1.04 against 0.54 J/m²). The dipole is unchecked. Where two metals' barriers were calculated to differ by 0.65 eV or more, the measured difference was typically a third of that, so a ranking of metals is the calculation's, and may not hold in real contacts. The 25 electron barriers that were calculated at 0.6 eV or less, with 1.5 eV or more for holes, were 0.5 eV too low on average. About a fifth of the library was added after this comparison: most of its magnets, ordered alloys and semimetals, every crystal of over 24 atoms, and those with Pr, Nd or a noble gas. Eleven electron barriers with those metals, seven of them Cr's, were then 0.77 eV off, or 0.43 without Cr on BN, which was 2.2 eV too low. Three more were stopped unfinished.", "properties": {"electron barrier": {"bar": "missed, with an error in a change of substrate of 0.63 eV, against a bar of 0.40 and 1.31 for predicting no change", "least_change_taken_as_resolved": "0.65 eV"}, "hole barrier": {"bar": "missed, with an error in a change of substrate of 0.80 eV, against a bar of 0.40 and 1.71 for predicting no change", "least_change_taken_as_resolved": "0.8 eV"}}, "failed": {"a barrier's change between two metals on one substrate": "an error of 0.44 eV, against a bar of 0.40 and 0.38 for predicting no change", "work of separation": "an error in a change of 1.04 J/m², against a bar of 0.45 and 0.54 for predicting no change"}}, "known_limit": "Against measurements of liquid metals on crystals with a gap, this method's works of separation did worse than predicting no change. They are those of ideal, clean faces, and can be many times the measured ones, above all on diamond, SiC and nitrides.", "warnings": ["Nothing tests how far the two crystals would react in time, or whether this interface could be grown. Other faces, endings or oxygen contents can give very different values."], "caution": "Some of these results are doubtful; see the notes after them.", "substrate": {"formula": "SiO2", "space_group": "P4_12_12", "lattice_lengths_A": [4.954, 4.954, 6.855], "face": "(001)", "cells_in_the_ending": 1, "outer_planes_before_relaxing": "O, Si at 1.3 Å, O at 1.7 Å, O at 2.5 Å", "on_the_relaxed_bare_face": "each element's outermost atom lies at a depth of 0.0 Å for O and 1.4 Å for Si", "hse06_gap_eV": 7.56, "r2scan_rvv10_gap_without_spin_orbit_coupling_eV": 6.27, "spin_orbit_coupling_included": false, "bare_ionisation_energy_eV": 11.44, "bare_electron_affinity_eV": 3.88}, "film": {"formula": "PdGe", "space_group": "Pnma", "lattice_lengths_A": [5.766, 3.518, 6.301], "face": "(101)", "cells_in_the_ending": 1, "outer_planes_before_relaxing": "Pd₂Ge, Ge at 0.9 Å, Ge at 1.8 Å, Pd₂Ge at 2.6 Å", "on_the_relaxed_bare_face": "each element's outermost atom lies at a depth of 0.0 Å for Ge and 0.0 Å for Pd", "note": "The lattice lengths are the unstrained crystal's, and the bare levels the strained film's.", "bare_work_function_eV": 4.68}, "fit": "4 cells of PdGe(101) on 5 of SiO₂(001), with [010] along [110], in 122.7 Å² and 261 atoms; the film is strained by +2.5% and −0.4% in the plane and −0.3% along its normal", "values": {"electron_barrier_eV": 3.82, "hole_barrier_eV": 3.73, "work_of_separation_J_per_m2": 1.44, "shortest_distance_across_A": 1.82, "interface_dipole_eV": -3.02}, "standard_errors": {}, "definitions": {"electron_barrier_eV": "The substrate's conduction edge less the Fermi level.", "hole_barrier_eV": "The Fermi level less the substrate's valence edge.", "work_of_separation_J_per_m2": "The energy to part the interface into two relaxed slabs, with the film still strained.", "shortest_distance_across_A": "The shortest distance between an atom of the substrate and one of the film.", "interface_dipole_eV": "How far joining raises the film's levels against the substrate's, from where a common vacuum level puts them."}, "search": ["the learned potential PET-MAD, with D3's dispersion, relaxed 64 placings of 4 pairs of endings, and has a work of separation of 1.44 J/m² for this one", "SiO₂ ends, before relaxing and in one cell of its face, in O, Si at 1.3 Å, O at 1.7 Å, O at 2.5 Å", "PdGe ends, before relaxing and in one cell of its face, in Pd₂Ge, Ge at 0.9 Å, Ge at 1.8 Å, Pd₂Ge at 2.6 Å"], "other_endings": ["in the same DFT with PdGe ending in Ge, Pd₂Ge at 0.8 Å, Pd₂Ge at 2.5 Å, which ranks 0.11 J/m² behind: electron barrier 3.49 eV, hole barrier 4.06 eV, dipole −2.58 eV and work of separation 1.27 J/m², with a bare work function of 4.79 eV for PdGe and Ge–O nearest across (its joined cell's furthest atom, of O, moved 2.49 Å; less sure, for states deep in a bare slab's gap, a rearranged joined cell and a rearranged bare slab)", "in the same DFT with SiO₂ ending in O, Si at 0.4 Å, O at 0.9 Å, O at 1.7 Å and PdGe ending in Ge, Pd₂Ge at 0.8 Å, Pd₂Ge at 2.5 Å, which ranks 0.32 J/m² behind: electron barrier 3.81 eV, hole barrier 3.75 eV, dipole −2.91 eV and work of separation 1.07 J/m², with a bare ionisation energy of 11.45 eV for SiO₂, a bare work function of 4.79 eV for PdGe and Ge–O nearest across (its joined cell's furthest atom, of O, moved 0.86 Å; less sure, for states deep in a bare slab's gap and a rearranged bare slab)"], "bonding": "shortest distance across 1.82 Å (Ge–O, the film's atom first); contacts within 1.17 times their covalent radii and 0.7 Å of both atoms' shortest: Ge–O 1.6 per nm² at 1.82–1.90 Å, Pd–O 2.4 per nm² at 2.17–2.31 Å, Pd–Si 2.4 per nm² at 2.38–2.51 Å", "structure": {"cell_A": [[4.954, 4.954, 0.0], [-14.861, 9.907, 0.0], [0.0, 0.0, 44.8]], "symbols": "O Si O O Si O O Si O O Si O O Si O O Si O O Si O O Si O O Si O O Si O O Si O O Si O O Si O O Si O O Si O O Si O O Si O O Si O O Si O O Si O O Si O O Si O O Si O O Si O O Si O O Si O O Si O O Si O O Si O O Si O O Si O O Si O O Si O O Si O O Si O O Si O O Si O O Si O O Si O O Si O O Si O O Si O O Si O O Si O O Si O O Si O O Si O O Si O O Si O O Si O O Si O O Si O O Si O O Si O O Si O Pd Pd Ge Ge Ge Ge Pd Pd Pd Pd Ge Ge Ge Ge Pd Pd Pd Pd Ge Ge Ge Ge Pd Pd Pd Pd Ge Ge Ge Ge Pd Pd Pd Pd Ge Ge Ge Ge Pd Pd Pd Pd Ge Ge Ge Ge Pd Pd Pd Pd Ge Ge Ge Ge Pd Pd Pd Pd Ge Ge Ge Ge Pd Pd Pd Pd Ge Ge Ge Ge Pd Pd Pd Pd Ge Ge Ge Ge Pd Pd Pd Pd Ge Ge Ge Ge Pd Pd Pd Pd Ge Ge Ge Ge Pd Pd", "substrate_atoms": 165, "positions_from_the_learned_potential_A": [[-6.86, 11.21, 6.85], [-8.0, 10.85, 7.78], [-13.6, 9.41, 8.08], [-8.69, 11.84, 8.85], [-8.4, 13.36, 9.32], [-11.82, 8.59, 9.79], [-9.35, 13.69, 10.58], [-10.88, 8.94, 11.05], [-6.14, 10.48, 11.49], [-11.21, 8.0, 12.31], [-6.47, 11.42, 12.76], [-8.0, 11.21, 13.21], [-5.52, 11.08, 14.03], [-8.94, 10.87, 14.48], [-13.69, 9.34, 14.93], [-8.6, 11.82, 15.74], [-8.39, 13.35, 16.19], [-11.82, 8.6, 16.64], [-9.34, 13.69, 17.46], [-10.87, 8.94, 17.91], [-6.13, 10.48, 18.36], [-11.21, 8.0, 19.17], [-6.47, 11.42, 19.62], [-8.0, 11.18, 20.07], [-5.54, 11.16, 20.89], [-8.93, 10.89, 21.37], [-13.78, 9.33, 21.72], [-8.52, 11.88, 22.59], [-8.41, 13.43, 23.02], [-11.91, 9.0, 23.51], [-9.41, 13.71, 24.27], [-11.03, 8.65, 24.85], [-6.51, 12.04, 25.13], [-1.91, 6.25, 6.85], [-3.05, 5.9, 7.78], [-3.69, 9.41, 8.08], [-3.73, 6.89, 8.85], [-3.45, 8.41, 9.32], [-1.91, 8.59, 9.79], [-4.39, 8.74, 10.58], [-5.92, 3.99, 11.05], [-1.18, 5.52, 11.49], [-1.3, 8.0, 12.31], [-1.51, 6.47, 12.76], [-3.05, 6.26, 13.21], [-0.57, 6.13, 14.03], [-3.99, 5.92, 14.48], [-3.78, 9.34, 14.93], [-3.65, 6.86, 15.74], [-3.44, 8.39, 16.19], [-1.91, 8.6, 16.64], [-4.38, 8.73, 17.46], [-5.92, 3.99, 17.91], [-1.17, 5.52, 18.36], [-1.3, 8.0, 19.17], [-1.51, 6.47, 19.62], [-3.06, 6.22, 19.98], [-0.59, 6.19, 20.91], [-3.93, 5.88, 21.29], [-4.09, 9.3, 21.82], [-3.5, 6.85, 22.51], [-3.55, 8.37, 23.02], [-2.08, 8.96, 23.34], [-4.48, 8.35, 24.35], [-6.06, 4.51, 24.52], [-1.55, 8.74, 25.88], [-6.86, 6.25, 6.85], [-8.0, 5.9, 7.78], [-8.65, 9.41, 8.08], [-8.69, 6.89, 8.85], [-8.4, 8.41, 9.32], [-6.87, 8.59, 9.79], [-9.35, 8.74, 10.58], [-5.92, 8.94, 11.05], [-6.14, 5.52, 11.49], [-6.26, 8.0, 12.31], [-6.47, 6.47, 12.76], [-8.0, 6.26, 13.21], [-5.52, 6.13, 14.03], [-3.99, 10.87, 14.48], [-8.73, 9.34, 14.93], [-8.6, 6.86, 15.74], [-8.39, 8.39, 16.19], [-6.86, 8.6, 16.64], [-9.34, 8.73, 17.46], [-5.92, 8.94, 17.91], [-6.13, 5.52, 18.36], [-6.26, 8.0, 19.17], [-6.47, 6.47, 19.62], [-7.97, 6.19, 20.15], [-5.48, 6.08, 20.87], [-4.04, 10.85, 21.36], [-8.71, 9.38, 21.88], [-8.66, 6.83, 22.63], [-8.47, 8.36, 23.11], [-6.96, 8.48, 23.68], [-9.48, 8.68, 24.33], [-5.97, 7.78, 24.76], [-6.03, 6.15, 24.58], [-11.82, 11.21, 6.85], [-12.95, 10.85, 7.78], [1.26, 4.46, 8.08], [1.22, 1.94, 8.85], [1.5, 3.45, 9.32], [3.04, 3.63, 9.79], [0.56, 3.79, 10.58], [3.99, 3.99, 11.05], [-11.09, 10.48, 11.49], [-11.21, 12.95, 12.31], [-11.42, 11.42, 12.76], [-12.95, 11.21, 13.21], [-10.48, 11.08, 14.03], [-13.9, 10.87, 14.48], [1.17, 4.38, 14.93], [1.3, 1.91, 15.74], [1.51, 3.44, 16.19], [3.05, 3.65, 16.64], [0.57, 3.78, 17.46], [3.99, 3.99, 17.91], [-11.08, 10.48, 18.36], [-11.21, 12.95, 19.17], [-11.42, 11.42, 19.62], [-12.97, 11.15, 19.97], [-10.47, 11.11, 20.9], [-13.88, 10.86, 21.26], [1.04, 4.4, 21.78], [1.51, 1.9, 22.45], [1.51, 3.42, 22.96], [3.0, 3.83, 23.39], [0.52, 3.49, 24.24], [4.01, 4.53, 24.41], [3.5, 4.27, 25.93], [-1.91, 1.3, 6.85], [1.91, 5.9, 7.78], [-3.69, 4.46, 8.08], [1.22, 6.89, 8.85], [-3.45, 3.45, 9.32], [-1.91, 3.63, 9.79], [-4.39, 3.79, 10.58], [-0.97, 3.99, 11.05], [3.77, 5.52, 11.49], [-1.3, 3.05, 12.31], [-1.51, 1.51, 12.76], [1.91, 6.26, 13.21], [-0.57, 1.17, 14.03], [0.96, 5.92, 14.48], [-3.78, 4.38, 14.93], [1.3, 6.86, 15.74], [-3.44, 3.44, 16.19], [-1.91, 3.65, 16.64], [-4.38, 3.78, 17.46], [-0.96, 3.99, 17.91], [3.78, 5.52, 18.36], [-1.3, 3.05, 19.17], [-1.51, 1.51, 19.62], [1.92, 6.26, 20.13], [-0.56, 1.24, 20.89], [0.93, 5.96, 21.37], [-3.56, 4.37, 21.79], [1.24, 6.88, 22.66], [-3.46, 3.46, 23.13], [-2.04, 3.48, 23.92], [-4.54, 4.02, 24.18], [-0.84, 2.69, 24.68], [-0.83, 1.16, 24.1], [-3.77, 10.61, 37.84], [-4.37, 3.78, 37.83], [-10.5, 7.43, 37.95], [-1.99, 8.82, 37.38], [-7.2, 6.61, 36.25], [-9.83, 9.23, 35.64], [-9.79, 6.72, 35.4], [-5.46, 4.86, 35.39], [-11.57, 8.5, 33.81], [-7.25, 6.66, 33.76], [-2.21, 9.05, 33.64], [-9.77, 6.69, 32.97], [-10.07, 9.48, 32.03], [-6.47, 5.9, 31.4], [-1.43, 8.28, 31.3], [-8.26, 7.69, 31.17], [-3.21, 10.04, 29.7], [-10.06, 9.47, 29.59], [-10.02, 6.92, 29.42], [-1.47, 8.3, 28.87], [-6.73, 6.19, 27.74], [-9.19, 8.54, 27.18], [-4.38, 10.97, 27.28], [-4.95, 4.33, 27.25], [2.42, 4.42, 37.84], [-8.09, 12.44, 37.83], [0.64, 6.2, 37.95], [-10.66, 12.53, 37.38], [3.95, 5.37, 36.25], [-3.63, 3.04, 35.64], [1.35, 5.48, 35.4], [-9.17, 13.53, 35.39], [-0.43, 7.26, 33.81], [3.89, 5.42, 33.76], [-10.88, 12.76, 33.64], [1.38, 5.45, 32.97], [-3.88, 3.29, 32.03], [4.63, 4.63, 31.3], [-10.11, 12.01, 31.16], [-2.07, 1.46, 31.16], [2.95, 3.78, 29.46], [-3.89, 3.18, 29.6], [1.15, 5.62, 29.35], [-10.19, 11.89, 28.59], [4.39, 4.82, 27.51], [-3.16, 2.41, 27.13], [1.59, 4.81, 27.1], [-8.58, 12.97, 27.14], [-6.25, 8.14, 37.84], [-1.9, 6.25, 37.83], [-8.03, 9.91, 37.95], [-4.46, 6.34, 37.38], [-4.72, 9.08, 36.25], [-7.35, 11.7, 35.64], [-7.32, 9.2, 35.4], [-2.98, 7.34, 35.39], [-9.09, 10.98, 33.81], [-4.77, 9.13, 33.76], [-4.69, 6.57, 33.64], [-7.29, 9.17, 32.97], [-7.6, 11.96, 32.03], [-4.0, 8.35, 31.41], [-3.92, 5.8, 31.22], [-5.8, 10.14, 31.19], [-5.7, 7.63, 29.63], [-7.58, 11.92, 29.61], [-7.52, 9.39, 29.33], [-3.88, 5.82, 28.75], [-4.24, 8.52, 27.7], [-6.83, 11.16, 26.68], [-6.61, 8.6, 26.95], [-2.44, 6.91, 27.12], [-0.06, 1.94, 37.84], [-10.57, 9.97, 37.83], [-1.84, 3.72, 37.95], [-13.13, 10.06, 37.38], [1.47, 2.89, 36.25], [-1.16, 5.51, 35.64], [-1.12, 3.0, 35.4], [-11.65, 11.06, 35.39], [-2.9, 4.79, 33.81], [1.42, 2.94, 33.76], [-13.36, 10.28, 33.64], [-1.1, 2.98, 32.97], [-1.41, 5.76, 32.03], [-12.65, 12.08, 31.35], [-12.64, 9.5, 31.23], [0.41, 3.98, 31.19], [0.52, 1.51, 29.61], [-1.38, 5.79, 29.61], [-1.36, 3.23, 29.37], [-12.58, 9.53, 28.75], [1.94, 2.14, 27.52], [-0.81, 5.0, 27.08], [-0.59, 2.48, 27.06], [-11.07, 10.1, 26.91]], "relaxed_positions_A": [[-6.86, 11.21, 6.85], [-8.0, 10.85, 7.78], [-13.6, 9.41, 8.08], [-8.69, 11.84, 8.85], [-8.4, 13.36, 9.32], [-11.82, 8.59, 9.79], [-9.35, 13.69, 10.58], [-10.88, 8.94, 11.05], [-6.14, 10.48, 11.49], [-11.21, 8.0, 12.31], [-6.47, 11.42, 12.76], [-8.0, 11.21, 13.21], [-5.52, 11.08, 14.03], [-8.94, 10.87, 14.48], [-13.69, 9.34, 14.93], [-8.6, 11.82, 15.74], [-8.39, 13.35, 16.19], [-11.82, 8.6, 16.64], [-9.34, 13.69, 17.46], [-10.87, 8.94, 17.91], [-6.13, 10.48, 18.36], [-11.21, 8.0, 19.17], [-6.47, 11.42, 19.62], [-8.0, 11.16, 20.08], [-5.54, 11.16, 20.89], [-8.93, 10.88, 21.37], [-13.75, 9.31, 21.7], [-8.54, 11.86, 22.6], [-8.42, 13.41, 23.02], [-11.92, 8.93, 23.54], [-9.43, 13.73, 24.25], [-11.05, 8.59, 24.89], [-6.52, 11.98, 25.18], [-1.91, 6.25, 6.85], [-3.05, 5.9, 7.78], [-3.69, 9.41, 8.08], [-3.73, 6.89, 8.85], [-3.45, 8.41, 9.32], [-1.91, 8.59, 9.79], [-4.39, 8.74, 10.58], [-5.92, 3.99, 11.05], [-1.18, 5.52, 11.49], [-1.3, 8.0, 12.31], [-1.51, 6.47, 12.76], [-3.05, 6.26, 13.21], [-0.57, 6.13, 14.03], [-3.99, 5.92, 14.48], [-3.78, 9.34, 14.93], [-3.65, 6.86, 15.74], [-3.44, 8.39, 16.19], [-1.91, 8.6, 16.64], [-4.38, 8.73, 17.46], [-5.92, 3.99, 17.91], [-1.17, 5.52, 18.36], [-1.3, 8.0, 19.17], [-1.51, 6.47, 19.62], [-3.06, 6.22, 19.98], [-0.6, 6.17, 20.9], [-3.93, 5.87, 21.28], [-4.09, 9.28, 21.78], [-3.5, 6.83, 22.5], [-3.56, 8.36, 23.0], [-2.1, 8.95, 23.33], [-4.5, 8.36, 24.33], [-6.07, 4.51, 24.5], [-1.56, 8.77, 25.88], [-6.86, 6.25, 6.85], [-8.0, 5.9, 7.78], [-8.65, 9.41, 8.08], [-8.69, 6.89, 8.85], [-8.4, 8.41, 9.32], [-6.87, 8.59, 9.79], [-9.35, 8.74, 10.58], [-5.92, 8.94, 11.05], [-6.14, 5.52, 11.49], [-6.26, 8.0, 12.31], [-6.47, 6.47, 12.76], [-8.0, 6.26, 13.21], [-5.52, 6.13, 14.03], [-3.99, 10.87, 14.48], [-8.73, 9.34, 14.93], [-8.6, 6.86, 15.74], [-8.39, 8.39, 16.19], [-6.86, 8.6, 16.64], [-9.34, 8.73, 17.46], [-5.92, 8.94, 17.91], [-6.13, 5.52, 18.36], [-6.26, 8.0, 19.17], [-6.47, 6.47, 19.62], [-7.98, 6.19, 20.14], [-5.48, 6.08, 20.87], [-4.04, 10.84, 21.36], [-8.73, 9.36, 21.9], [-8.66, 6.81, 22.63], [-8.49, 8.34, 23.12], [-6.98, 8.47, 23.69], [-9.5, 8.63, 24.35], [-5.97, 7.78, 24.77], [-6.03, 6.14, 24.55], [-11.82, 11.21, 6.85], [-12.95, 10.85, 7.78], [1.26, 4.46, 8.08], [1.22, 1.94, 8.85], [1.5, 3.45, 9.32], [3.04, 3.63, 9.79], [0.56, 3.79, 10.58], [3.99, 3.99, 11.05], [-11.09, 10.48, 11.49], [-11.21, 12.95, 12.31], [-11.42, 11.42, 12.76], [-12.95, 11.21, 13.21], [-10.48, 11.08, 14.03], [-13.9, 10.87, 14.48], [1.17, 4.38, 14.93], [1.3, 1.91, 15.74], [1.51, 3.44, 16.19], [3.05, 3.65, 16.64], [0.57, 3.78, 17.46], [3.99, 3.99, 17.91], [-11.08, 10.48, 18.36], [-11.21, 12.95, 19.17], [-11.42, 11.42, 19.62], [-12.97, 11.16, 19.96], [-10.47, 11.09, 20.9], [-13.88, 10.85, 21.25], [1.05, 4.38, 21.76], [1.51, 1.88, 22.45], [1.5, 3.4, 22.95], [2.98, 3.81, 23.41], [0.48, 3.48, 24.21], [3.99, 4.53, 24.41], [3.51, 4.3, 25.94], [-1.91, 1.3, 6.85], [1.91, 5.9, 7.78], [-3.69, 4.46, 8.08], [1.22, 6.89, 8.85], [-3.45, 3.45, 9.32], [-1.91, 3.63, 9.79], [-4.39, 3.79, 10.58], [-0.97, 3.99, 11.05], [3.77, 5.52, 11.49], [-1.3, 3.05, 12.31], [-1.51, 1.51, 12.76], [1.91, 6.26, 13.21], [-0.57, 1.17, 14.03], [0.96, 5.92, 14.48], [-3.78, 4.38, 14.93], [1.3, 6.86, 15.74], [-3.44, 3.44, 16.19], [-1.91, 3.65, 16.64], [-4.38, 3.78, 17.46], [-0.96, 3.99, 17.91], [3.78, 5.52, 18.36], [-1.3, 3.05, 19.17], [-1.51, 1.51, 19.62], [1.91, 6.26, 20.12], [-0.56, 1.22, 20.89], [0.93, 5.94, 21.36], [-3.56, 4.36, 21.77], [1.23, 6.86, 22.65], [-3.48, 3.44, 23.11], [-2.07, 3.49, 23.91], [-4.57, 3.99, 24.15], [-0.87, 2.68, 24.66], [-0.88, 1.16, 24.06], [-3.74, 10.69, 37.84], [-4.35, 3.85, 37.82], [-10.48, 7.51, 37.95], [-1.96, 8.89, 37.38], [-7.17, 6.68, 36.24], [-9.8, 9.3, 35.63], [-9.76, 6.79, 35.39], [-5.43, 4.94, 35.38], [-11.54, 8.58, 33.81], [-7.22, 6.73, 33.76], [-2.18, 9.12, 33.63], [-9.74, 6.77, 32.96], [-10.05, 9.55, 32.02], [-6.44, 5.97, 31.39], [-1.4, 8.34, 31.29], [-8.25, 7.74, 31.17], [-3.16, 10.12, 29.65], [-10.02, 9.52, 29.57], [-9.96, 6.98, 29.38], [-1.42, 8.36, 28.89], [-6.57, 6.2, 27.77], [-9.1, 8.71, 27.15], [-4.19, 11.13, 27.22], [-4.89, 4.33, 27.23], [2.45, 4.49, 37.84], [-8.06, 12.52, 37.82], [0.67, 6.27, 37.95], [-10.63, 12.61, 37.38], [3.97, 5.44, 36.24], [-3.6, 3.11, 35.63], [1.38, 5.55, 35.39], [-9.14, 13.61, 35.38], [-0.4, 7.34, 33.81], [3.92, 5.49, 33.76], [-10.85, 12.84, 33.63], [1.41, 5.53, 32.96], [-3.85, 3.36, 32.02], [4.67, 4.67, 31.35], [-10.1, 12.04, 31.13], [-2.04, 1.56, 31.16], [3.1, 3.91, 29.42], [-3.81, 3.26, 29.58], [1.22, 5.66, 29.36], [-10.07, 11.93, 28.57], [4.5, 4.9, 27.44], [-3.12, 2.41, 27.1], [1.59, 4.84, 27.11], [-8.45, 13.05, 27.12], [-6.22, 8.21, 37.84], [-1.87, 6.33, 37.82], [-8.0, 9.99, 37.95], [-4.43, 6.42, 37.38], [-4.69, 9.16, 36.24], [-7.32, 11.78, 35.63], [-7.29, 9.27, 35.39], [-2.95, 7.42, 35.38], [-9.07, 11.05, 33.81], [-4.75, 9.21, 33.76], [-4.66, 6.64, 33.63], [-7.26, 9.24, 32.96], [-7.57, 12.03, 32.02], [-3.98, 8.44, 31.4], [-3.87, 5.88, 31.2], [-5.75, 10.24, 31.17], [-5.7, 7.7, 29.65], [-7.52, 11.98, 29.59], [-7.46, 9.44, 29.39], [-3.8, 5.88, 28.72], [-4.23, 8.6, 27.72], [-6.71, 11.14, 26.79], [-6.59, 8.58, 26.95], [-2.37, 7.03, 27.09], [-0.03, 2.02, 37.84], [-10.54, 10.04, 37.82], [-1.81, 3.79, 37.95], [-13.1, 10.13, 37.38], [1.5, 2.97, 36.24], [-1.13, 5.59, 35.63], [-1.1, 3.08, 35.39], [-11.62, 11.13, 35.38], [-2.87, 4.86, 33.81], [1.45, 3.02, 33.76], [-13.33, 10.36, 33.63], [-1.07, 3.05, 32.96], [-1.38, 5.84, 32.02], [-12.64, 12.17, 31.31], [-12.57, 9.6, 31.22], [0.43, 4.03, 31.19], [0.46, 1.47, 29.65], [-1.33, 5.86, 29.6], [-1.28, 3.3, 29.37], [-12.55, 9.63, 28.75], [1.94, 2.22, 27.62], [-0.79, 5.05, 27.04], [-0.56, 2.53, 27.02], [-11.05, 10.13, 26.88]], "largest_force_eV_per_A": 0.063}, "notes_on_the_results": {"warnings": ["Alone, the slab of SiO₂ has states deep in its gap, as a face that isn't fully reconstructed does. Its bare levels, the dipole and the work may therefore be far from a real surface's, and so may the line-up where the crystals hardly bond.", "The joined cell has rearranged, moving an atom of O in SiO₂ by 2.8 Å, and another search could end elsewhere.", "Alone, the slab of SiO₂ has rearranged, moving an atom of O by 2.5 Å, much as in the joined cell. Its bare levels are that slab's, and the work is measured against it."]}, "run_times": ["structure search with the learned potential PET-MAD and D3 (261 atoms): 1,149 s on 16 vCPUs (AMD EPYC).", "r²SCAN+rVV10 potentials and edges of a bulk crystal in our DFT code (12 atoms): 4 s on 16 vCPUs (AMD EPYC).", "HSE06 band edges of a bulk crystal in our DFT code (12 atoms): 8 s on 16 vCPUs (AMD EPYC).", "r²SCAN+rVV10 relaxation of a slab in our DFT code, 7 runs (96 to 261 atoms): 231 to 1,775 s each on 16 vCPUs (AMD EPYC, Intel Xeon).", "r²SCAN+rVV10 single point of a slab in our DFT code, 3 runs (261 atoms): 514 to 549 s each on 60 vCPUs (Intel Xeon).", "r²SCAN+rVV10 single point of a slab in our DFT code, 4 runs (96 to 165 atoms): 134 to 239 s each on 16 vCPUs (AMD EPYC, Intel Xeon)."]}